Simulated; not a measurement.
{"formula": "Y2MnPt7P3", "space_group": "I-4m2", "property": "altermagnetism and spin splitting", "method": {"name": "r²SCAN", "program": "dft", "known_error": "Its classing of a given order agreed with a second analysis for all 137 antiferromagnets in our tests, so it is as sure as the calculated order and structure."}, "notes": ["In the calculated order, spins are opposed in half of the Mn–Mn pairs at 4.05 Å and in all at 5.73 Å. The real crystal's pattern can be another.", "The values leave out spin–orbit coupling.", "The remaining notes are on the crystal's structure and ground state.", "r²SCAN can give a metal moments that are too large, or that the real one lacks, and can choose the wrong order."], "structure": {"cell": {"a": 4.05, "c": 26.644}, "sites": [["Y", "4e", 0, 0, 0.1653], ["Mn", "2a", 0, 0, 0], ["Pt", "2b", 0, 0, 0.5], ["Pt", "4e", 0, 0, 0.2919], ["Pt", "4f", 0, 0.5, 0.0739], ["Pt", "4f", 0, 0.5, 0.575], ["P", "2c", 0, 0.5, 0.25], ["P", "4e", 0, 0, 0.3786]], "relaxed_in": "r²SCAN", "starting_structure": "a guess, made by putting other elements into another crystal's structure, and relaxing or resizing it with learned potentials"}, "values": {"is_altermagnet": false, "largest_spin_moment_within_a_sphere_μB": 4.32}, "ground_state": {"method": "r²SCAN", "program": "dft", "energy_above_hull_meV_per_atom": 0, "magnetic_order": "antiferromagnetic"}, "notes_on_the_results": {"notes": ["It isn't an altermagnet, since a translation takes one spin's atoms to the other's, which makes the two spins' bands the same at every k-point. None of the orders that were searched is one."]}}